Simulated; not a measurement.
{"material": "P6/mmm CoSn(10-10) on P-3m1 ZrS₂(0001)", "family": "metals on semiconductors and insulators", "design": {"substrate": "ZrS2", "film": "CoSn", "fit": 1}, "method": "One abrupt interface between two stoichiometric slabs in vacuum, at 0 K, with the film strained to the substrate. Indices are on the axes of each space group's standard setting. Each crystal was relaxed beforehand in r²SCAN+rVV10 in VASP. The learned potential PET-MAD ranked its faces and endings, and with D3 chose the arrangement, and but for magnetic metals and some other magnets set the film's thinning and inner displacements and each slab's far face, which DFT holds as they are. r²SCAN+rVV10 in our DFT code (PAW, 480 eV, dipole correction) relaxed up to 6 Å on each side of the interface, and the same atoms of each slab alone, for up to three pairs of endings. The values are those of the pair with the highest work of separation less the cost of its two cuts, which is the potential's less what the bare slabs gain in DFT. Band edges are those of the unstrained bulk crystals in HSE06, plus any spin–orbit shift from r²SCAN in VASP, lined up by the atoms' potentials in each slab's middle, and followed to the interface along any field there.", "check_against_measurements": {"summary": "The barriers were compared with published measurements on 249 pairs, whatever face was measured and with a pair's two barriers related by its measured gap, and were 0.45 eV off for electrons and 0.53 for holes (root mean square), with the largest misses on wide gaps. Their differences between two substrates under one metal beat predicting none, though for electrons only narrowly without the gaps of over 5 eV, but those between two metals on one substrate didn't: they were 0.44 eV off against 0.38, though 70% of those measured at 0.2 eV or more had the right sign. The works were compared with those of 62 pairs, mostly from liquid drops on ceramics or glass and then raised by 28% (the median by which the solid metals' calculated surface energies exceed their liquids' measured surface tensions), and were 0.76 J/m² too high on average, most of all on nitrides, SiC and diamond, and their differences were worse than predicting none (1.04 against 0.54 J/m²). The dipole is unchecked. Where two metals' barriers were calculated to differ by 0.65 eV or more, the measured difference was typically a third of that, so a ranking of metals is the calculation's, and may not hold in real contacts. The 25 electron barriers that were calculated at 0.6 eV or less, with 1.5 eV or more for holes, were 0.5 eV too low on average. About a fifth of the library was added after this comparison: most of its magnets, ordered alloys and semimetals, every crystal of over 24 atoms, and those with Pr, Nd or a noble gas. Eleven electron barriers with those metals, seven of them Cr's, were then 0.77 eV off, or 0.43 without Cr on BN, which was 2.2 eV too low. Three more were stopped unfinished.", "properties": {"electron barrier": {"bar": "missed, with an error in a change of substrate of 0.63 eV, against a bar of 0.40 and 1.31 for predicting no change", "least_change_taken_as_resolved": "0.65 eV"}, "hole barrier": {"bar": "missed, with an error in a change of substrate of 0.80 eV, against a bar of 0.40 and 1.71 for predicting no change", "least_change_taken_as_resolved": "0.8 eV"}}, "failed": {"a barrier's change between two metals on one substrate": "an error of 0.44 eV, against a bar of 0.40 and 0.38 for predicting no change", "work of separation": "an error in a change of 1.04 J/m², against a bar of 0.45 and 0.54 for predicting no change"}}, "known_limit": "Against measurements of liquid metals on crystals with a gap, this method's works of separation did worse than predicting no change. They are those of ideal, clean faces, and can be many times the measured ones, above all on diamond, SiC and nitrides.", "warnings": ["CoSn is taken to have no magnetic order, and so has no spin here, whether or not r²SCAN would give it a moment.", "Nothing tests how far the two crystals would react in time, or whether this interface could be grown. Other faces, endings or oxygen contents can give very different values."], "caution": "Some of these results are doubtful; see the notes after them.", "substrate": {"formula": "ZrS2", "space_group": "P-3m1", "lattice_lengths_A": [3.678, 3.678, 5.856], "face": "(0001)", "cells_in_the_ending": 1, "outer_planes_before_relaxing": "S, Zr at 1.4 Å, S at 2.9 Å", "on_the_relaxed_bare_face": "each element's outermost atom lies at a depth of 0.0 Å for S and 1.4 Å for Zr", "hse06_gap_eV": 1.67, "r2scan_rvv10_gap_without_spin_orbit_coupling_eV": 1.17, "spin_orbit_coupling_included": true, "bare_ionisation_energy_eV": 6.84, "bare_electron_affinity_eV": 5.17}, "film": {"formula": "CoSn", "space_group": "P6/mmm", "lattice_lengths_A": [5.231, 5.231, 4.174], "face": "(10-10)", "cells_in_the_ending": 1, "outer_planes_before_relaxing": "CoSn, Sn at 1.5 Å, Co₂ at 2.3 Å", "on_the_relaxed_bare_face": "each element's outermost atom lies at a depth of 0.0 Å for Co and 0.0 Å for Sn", "note": "The lattice lengths are the unstrained crystal's, and the bare levels the strained film's.", "bare_work_function_eV": 4.41}, "fit": "5 cells of CoSn(10-10) on 9 of ZrS₂(0001), with [1-21-6] along [5-4-10], in 105.4 Å² and 198 atoms; the film is strained by −1.1% and −2.4% in the plane and +1.4% along its normal", "values": {"electron_barrier_eV": 0.21, "hole_barrier_eV": 1.46, "work_of_separation_J_per_m2": 1.06, "shortest_distance_across_A": 2.17, "interface_dipole_eV": -0.98}, "standard_errors": {"electron_barrier_eV": 0.2, "hole_barrier_eV": 0.2, "interface_dipole_eV": 0.2}, "definitions": {"electron_barrier_eV": "The substrate's conduction edge less the Fermi level.", "hole_barrier_eV": "The Fermi level less the substrate's valence edge.", "work_of_separation_J_per_m2": "The energy to part the interface into two relaxed slabs, with the film still strained.", "shortest_distance_across_A": "The shortest distance between an atom of the substrate and one of the film.", "interface_dipole_eV": "How far joining raises the film's levels against the substrate's, from where a common vacuum level puts them.", "standard_errors": "Rough allowances for tied endings, a field in a slab, charge in r²SCAN's bands or a semimetal's gap on the k-mesh. They aren't statistical, and leave out the method's own error."}, "search": ["the learned potential PET-MAD, with D3's dispersion, relaxed 32 placings of 2 pairs of endings, and has a work of separation of 1.22 J/m² for this one", "ZrS₂ ends, before relaxing and in one cell of its face, in S, Zr at 1.4 Å, S at 2.9 Å", "CoSn ends, before relaxing and in one cell of its face, in CoSn, Sn at 1.5 Å, Co₂ at 2.3 Å"], "other_endings": ["in the same DFT with CoSn ending in Sn, Co₂ at 0.8 Å, Sn at 1.5 Å, which ranks 0.50 J/m² behind: electron barrier 0.24 eV, hole barrier 1.43 eV, dipole −1.12 eV and work of separation 0.55 J/m², with a bare work function of 4.30 eV for CoSn and Sn–S nearest across (its joined cell's furthest atom, of Co, moved 0.23 Å; less sure, for charge in r²SCAN's own bands)"], "bonding": "shortest distance across 2.17 Å (Co–S, the film's atom first); contacts within 1.17 times their covalent radii and 0.7 Å of both atoms' shortest: Co–S 5.7 per nm² at 2.17–2.54 Å, Sn–S 0.9 per nm² at 2.84 Å", "structure": {"cell_A": [[-1.839, 9.555, 0.0], [-11.034, 0.0, 0.0], [0.0, 0.0, 48.0]], "symbols": "S Zr S S Zr S S Zr S S Zr S S Zr S S Zr S S Zr S S Zr S S Zr S S Zr S S Zr S S Zr S S Zr S S Zr S S Zr S S Zr S S Zr S S Zr S S Zr S S Zr S S Zr S S Zr S S Zr S S Zr S S Zr S S Zr S S Zr S S Zr S S Zr S S Zr S S Zr S S Zr S S Zr S S Zr S S Zr S S Zr S Sn Co Co Sn Co Sn Sn Co Co Sn Co Sn Sn Co Co Sn Co Sn Sn Co Co Sn Co Sn Sn Co Co Sn Co Sn Sn Co Co Sn Co Sn Sn Co Co Sn Co Sn Sn Co Co Sn Co Sn Sn Co Co Sn Co Sn Sn Co Co Sn Co Sn Sn Co Co Sn Co Sn Sn Co Co Sn Co Sn Sn Co Co Sn Co Sn Sn Co Co Sn Co Sn Sn Co Co Sn Co Sn", "substrate_atoms": 108, "positions_from_the_learned_potential_A": [[-5.52, 1.05, 6.59], [-9.2, 9.54, 8.03], [-7.36, 2.12, 9.46], [-5.52, 1.06, 12.38], [-7.36, -0.0, 13.82], [-7.36, 2.12, 15.26], [-5.52, 1.06, 18.24], [-7.36, -0.0, 19.68], [-7.36, 2.12, 21.12], [-5.62, 1.01, 24.08], [-7.38, 0.01, 25.63], [-7.37, 2.22, 27.09], [-7.36, 4.24, 6.59], [-9.2, 3.17, 8.03], [-9.19, 5.3, 9.46], [-7.36, 4.25, 12.38], [-9.19, 3.19, 13.82], [-9.19, 5.31, 15.26], [-7.36, 4.25, 18.24], [-9.19, 3.19, 19.68], [-9.19, 5.31, 21.12], [-7.41, 4.25, 24.06], [-9.22, 3.22, 25.58], [-9.08, 5.3, 27.12], [-9.2, 7.42, 6.59], [-11.04, 6.36, 8.03], [-11.03, 8.49, 9.46], [-9.19, 7.43, 12.38], [-11.03, 6.37, 13.82], [-11.03, 8.49, 15.26], [-9.19, 7.43, 18.24], [-11.03, 6.37, 19.68], [-11.03, 8.49, 21.12], [-9.22, 7.47, 24.2], [-11.05, 6.4, 25.61], [-11.23, 8.59, 27.02], [-1.84, 1.05, 6.59], [-5.52, 9.54, 8.03], [-3.68, 2.12, 9.46], [-1.84, 1.06, 12.38], [-3.68, -0.0, 13.82], [-3.68, 2.12, 15.26], [-1.84, 1.06, 18.24], [-3.68, -0.0, 19.68], [-3.68, 2.12, 21.12], [-1.87, 1.1, 23.91], [-5.5, 9.55, 25.36], [-3.63, 2.1, 26.9], [-3.68, 4.24, 6.59], [-5.52, 3.17, 8.03], [-5.52, 5.3, 9.46], [-3.68, 4.25, 12.38], [-5.52, 3.19, 13.82], [-5.52, 5.31, 15.26], [-3.68, 4.25, 18.24], [-5.52, 3.19, 19.68], [-5.52, 5.31, 21.12], [-3.7, 4.21, 23.9], [-5.51, 3.19, 25.35], [-5.42, 5.27, 26.83], [-5.52, 7.42, 6.59], [-7.36, 6.36, 8.03], [-7.36, 8.49, 9.46], [-5.52, 7.43, 12.38], [-7.36, 6.37, 13.82], [-7.36, 8.49, 15.26], [-5.52, 7.43, 18.24], [-7.36, 6.37, 19.68], [-7.36, 8.49, 21.12], [-5.6, 7.43, 23.93], [-7.31, 6.36, 25.49], [-7.18, 8.46, 27.01], [-9.2, 1.05, 6.59], [-1.84, 9.54, 8.03], [-11.03, 2.12, 9.46], [-9.19, 1.06, 12.38], [0.0, 0.0, 13.82], [-11.03, 2.12, 15.26], [-9.19, 1.06, 18.24], [0.0, 0.0, 19.68], [-11.03, 2.12, 21.12], [-9.11, 1.1, 24.1], [-0.04, 0.04, 25.3], [-11.15, 2.15, 26.87], [-11.03, 4.24, 6.59], [-1.84, 3.17, 8.03], [-1.84, 5.3, 9.46], [-11.03, 4.25, 12.38], [-1.84, 3.19, 13.82], [-1.84, 5.31, 15.26], [-11.03, 4.25, 18.24], [-1.84, 3.19, 19.68], [-1.84, 5.31, 21.12], [-10.97, 4.34, 24.09], [-1.84, 3.22, 25.35], [-2.0, 5.33, 26.91], [-1.84, 7.42, 6.59], [-3.68, 6.36, 8.03], [-3.68, 8.49, 9.46], [-1.84, 7.43, 12.38], [-3.68, 6.37, 13.82], [-3.68, 8.49, 15.26], [-1.84, 7.43, 18.24], [-3.68, 6.37, 19.68], [-3.68, 8.49, 21.12], [-1.72, 7.42, 23.99], [-3.69, 6.39, 25.22], [-3.68, 8.47, 26.77], [-6.66, 0.82, 41.41], [-7.04, 3.18, 40.41], [-9.59, 4.19, 40.41], [-9.05, 1.78, 39.89], [-8.32, 3.69, 38.28], [-10.71, 4.64, 38.19], [-9.05, 1.78, 36.77], [-9.51, 4.17, 35.96], [-7.12, 3.21, 35.96], [-11.44, 2.73, 35.18], [-10.69, 4.63, 33.66], [-8.32, 3.68, 33.68], [-6.68, 0.83, 32.14], [-7.18, 3.22, 31.35], [-9.46, 4.16, 31.36], [-9.04, 1.77, 30.33], [-8.37, 3.7, 28.74], [-5.82, 2.91, 29.29], [-11.44, 2.73, 41.41], [-11.83, 5.1, 40.41], [-3.34, 6.11, 40.41], [-2.8, 3.69, 39.89], [-2.07, 5.6, 38.28], [-4.46, 6.55, 38.19], [-2.8, 3.69, 36.77], [-3.26, 6.08, 35.96], [-11.9, 5.12, 35.96], [-5.19, 4.64, 35.18], [-4.46, 6.56, 33.66], [-2.07, 5.59, 33.71], [-11.4, 2.71, 32.14], [-11.94, 5.13, 31.47], [-3.24, 6.05, 31.42], [-2.8, 3.69, 30.51], [-2.04, 5.54, 29.07], [-10.82, 4.47, 29.28], [-5.19, 4.65, 41.41], [-5.57, 7.01, 40.41], [-8.12, 8.02, 40.41], [-7.58, 5.6, 39.89], [-6.85, 7.51, 38.28], [-9.24, 8.46, 38.19], [-7.58, 5.6, 36.77], [-8.04, 7.99, 35.96], [-5.65, 7.03, 35.96], [-9.97, 6.55, 35.18], [-9.24, 8.47, 33.69], [-6.84, 7.5, 33.71], [-5.23, 4.66, 32.14], [-5.7, 7.05, 31.38], [-7.98, 7.97, 31.48], [-7.59, 5.6, 30.34], [-6.9, 7.65, 29.04], [-4.44, 6.63, 29.2], [-9.97, 6.56, 41.41], [-10.36, 8.92, 40.41], [-11.07, 0.37, 40.41], [-12.36, 7.51, 39.89], [-11.63, 9.42, 38.28], [-1.15, 0.82, 38.19], [-12.36, 7.51, 36.77], [-10.98, 0.35, 35.96], [-10.43, 8.95, 35.96], [-3.72, 8.47, 35.18], [-1.14, 0.82, 33.66], [-11.64, 9.42, 33.71], [-9.95, 6.54, 32.15], [-10.49, 8.96, 31.48], [-10.94, 0.33, 31.37], [-12.37, 7.46, 30.49], [-11.56, 9.27, 29.07], [-9.23, 8.44, 29.37], [-3.72, 8.47, 41.41], [-2.26, 1.27, 40.41], [-4.81, 2.28, 40.41], [-6.11, 9.42, 39.89], [-3.54, 1.78, 38.28], [-5.93, 2.73, 38.19], [-6.11, 9.42, 36.77], [-4.73, 2.26, 35.96], [-2.34, 1.3, 35.96], [-6.66, 0.82, 35.18], [-5.95, 2.75, 33.66], [-3.53, 1.78, 33.71], [-3.72, 8.47, 32.13], [-2.36, 1.33, 31.42], [-4.69, 2.24, 31.47], [-6.11, 9.47, 30.47], [-3.55, 1.84, 29.06], [-1.17, 0.76, 29.2]], "relaxed_positions_A": [[-5.52, 1.05, 6.59], [-9.2, 9.54, 8.03], [-7.36, 2.12, 9.46], [-5.52, 1.06, 12.38], [-7.36, 0.0, 13.82], [-7.36, 2.12, 15.26], [-5.52, 1.06, 18.24], [-7.36, 0.0, 19.68], [-7.36, 2.12, 21.12], [-5.59, 1.03, 24.06], [-7.38, 0.03, 25.59], [-7.38, 2.23, 27.06], [-7.36, 4.24, 6.59], [-9.2, 3.17, 8.03], [-9.19, 5.3, 9.46], [-7.36, 4.25, 12.38], [-9.19, 3.19, 13.82], [-9.19, 5.31, 15.26], [-7.36, 4.25, 18.24], [-9.19, 3.19, 19.68], [-9.19, 5.31, 21.12], [-7.39, 4.26, 24.04], [-9.21, 3.2, 25.53], [-9.09, 5.3, 27.09], [-9.2, 7.42, 6.59], [-11.04, 6.36, 8.03], [-11.03, 8.49, 9.46], [-9.19, 7.43, 12.38], [-11.03, 6.37, 13.82], [-11.03, 8.49, 15.26], [-9.19, 7.43, 18.24], [-11.03, 6.37, 19.68], [-11.03, 8.49, 21.12], [-9.23, 7.48, 24.16], [-11.02, 6.41, 25.62], [-11.17, 8.61, 27.04], [-1.84, 1.05, 6.59], [-5.52, 9.54, 8.03], [-3.68, 2.12, 9.46], [-1.84, 1.06, 12.38], [-3.68, 0.0, 13.82], [-3.68, 2.12, 15.26], [-1.84, 1.06, 18.24], [-3.68, 0.0, 19.68], [-3.68, 2.12, 21.12], [-1.85, 1.1, 23.95], [-5.52, 9.55, 25.36], [-3.65, 2.1, 26.93], [-3.68, 4.24, 6.59], [-5.52, 3.17, 8.03], [-5.52, 5.3, 9.46], [-3.68, 4.25, 12.38], [-5.52, 3.19, 13.82], [-5.52, 5.31, 15.26], [-3.68, 4.25, 18.24], [-5.52, 3.19, 19.68], [-5.52, 5.31, 21.12], [-3.7, 4.22, 23.94], [-5.53, 3.19, 25.4], [-5.44, 5.3, 26.85], [-5.52, 7.42, 6.59], [-7.36, 6.36, 8.03], [-7.36, 8.49, 9.46], [-5.52, 7.43, 12.38], [-7.36, 6.37, 13.82], [-7.36, 8.49, 15.26], [-5.52, 7.43, 18.24], [-7.36, 6.37, 19.68], [-7.36, 8.49, 21.12], [-5.57, 7.44, 23.94], [-7.34, 6.38, 25.47], [-7.21, 8.45, 27.02], [-9.2, 1.05, 6.59], [-1.84, 9.54, 8.03], [-11.03, 2.12, 9.46], [-9.19, 1.06, 12.38], [0.0, 0.0, 13.82], [-11.03, 2.12, 15.26], [-9.19, 1.06, 18.24], [0.0, 0.0, 19.68], [-11.03, 2.12, 21.12], [-9.14, 1.1, 24.07], [-0.02, 0.02, 25.36], [-11.14, 2.17, 26.89], [-11.03, 4.24, 6.59], [-1.84, 3.17, 8.03], [-1.84, 5.3, 9.46], [-11.03, 4.25, 12.38], [-1.84, 3.19, 13.82], [-1.84, 5.31, 15.26], [-11.03, 4.25, 18.24], [-1.84, 3.19, 19.68], [-1.84, 5.31, 21.12], [-11.01, 4.35, 24.09], [-1.84, 3.22, 25.37], [-1.98, 5.34, 26.94], [-1.84, 7.42, 6.59], [-3.68, 6.36, 8.03], [-3.68, 8.49, 9.46], [-1.84, 7.43, 12.38], [-3.68, 6.37, 13.82], [-3.68, 8.49, 15.26], [-1.84, 7.43, 18.24], [-3.68, 6.37, 19.68], [-3.68, 8.49, 21.12], [-1.74, 7.43, 24.02], [-3.69, 6.38, 25.28], [-3.71, 8.49, 26.82], [-6.66, 0.82, 41.47], [-7.05, 3.18, 40.47], [-9.6, 4.19, 40.46], [-9.06, 1.77, 39.95], [-8.32, 3.68, 38.33], [-10.71, 4.64, 38.25], [-9.05, 1.77, 36.83], [-9.51, 4.16, 36.02], [-7.12, 3.21, 36.02], [-11.44, 2.73, 35.24], [-10.7, 4.63, 33.72], [-8.32, 3.68, 33.75], [-6.69, 0.82, 32.19], [-7.19, 3.21, 31.45], [-9.45, 4.15, 31.45], [-9.05, 1.76, 30.37], [-8.37, 3.69, 28.87], [-5.84, 2.89, 29.35], [-11.45, 2.73, 41.47], [-11.83, 5.09, 40.47], [-3.34, 6.1, 40.46], [-2.8, 3.68, 39.95], [-2.07, 5.6, 38.33], [-4.46, 6.55, 38.25], [-2.8, 3.68, 36.83], [-3.26, 6.07, 36.02], [-11.9, 5.12, 36.02], [-5.19, 4.64, 35.24], [-4.47, 6.56, 33.71], [-2.08, 5.6, 33.76], [-11.4, 2.71, 32.18], [-11.95, 5.13, 31.54], [-3.25, 6.05, 31.48], [-2.8, 3.69, 30.54], [-2.04, 5.53, 29.1], [-10.8, 4.49, 29.36], [-5.19, 4.64, 41.47], [-5.58, 7.0, 40.47], [-8.13, 8.01, 40.46], [-7.59, 5.59, 39.95], [-6.85, 7.51, 38.33], [-9.24, 8.46, 38.25], [-7.58, 5.59, 36.83], [-8.04, 7.98, 36.02], [-5.65, 7.03, 36.02], [-9.97, 6.55, 35.24], [-9.24, 8.46, 33.74], [-6.84, 7.51, 33.76], [-5.24, 4.66, 32.18], [-5.7, 7.05, 31.44], [-7.97, 7.97, 31.54], [-7.58, 5.6, 30.37], [-6.93, 7.65, 29.07], [-4.45, 6.62, 29.24], [-9.97, 6.55, 41.47], [-10.36, 8.91, 40.47], [-11.07, 0.37, 40.46], [-12.37, 7.51, 39.95], [-11.63, 9.42, 38.33], [-1.15, 0.82, 38.25], [-12.36, 7.51, 36.83], [-10.99, 0.34, 36.02], [-10.43, 8.94, 36.02], [-3.72, 8.46, 35.24], [-1.14, 0.81, 33.71], [-11.64, 9.42, 33.77], [-9.95, 6.54, 32.19], [-10.51, 8.95, 31.55], [-10.94, 0.32, 31.44], [-12.37, 7.46, 30.51], [-11.55, 9.27, 29.11], [-9.24, 8.46, 29.44], [-3.72, 8.46, 41.47], [-2.27, 1.27, 40.47], [-4.82, 2.28, 40.46], [-6.11, 9.42, 39.95], [-3.54, 1.77, 38.33], [-5.93, 2.73, 38.25], [-6.11, 9.42, 36.83], [-4.73, 2.25, 36.02], [-2.34, 1.3, 36.02], [-6.66, 0.82, 35.24], [-5.94, 2.74, 33.72], [-3.53, 1.77, 33.76], [-3.73, 8.46, 32.17], [-2.37, 1.32, 31.48], [-4.69, 2.24, 31.54], [-6.11, 9.47, 30.48], [-3.56, 1.85, 29.09], [-1.15, 0.77, 29.25]], "largest_force_eV_per_A": 0.022}, "notes_on_the_results": {"warnings": ["The Fermi level has reached r²SCAN's own conduction band, whose carriers hold it back, so the barriers are less sure. The edges are read just behind the relaxed atoms."]}, "run_times": ["structure search with the learned potential PET-MAD and D3 (198 atoms): 230 s on 16 vCPUs (AMD EPYC).", "r²SCAN+rVV10 potentials and edges of a bulk crystal in our DFT code (3 atoms): 11 s on 16 vCPUs (Intel Xeon).", "HSE06 band edges of a bulk crystal in our DFT code (3 atoms): 8 s on 16 vCPUs (AMD EPYC).", "r²SCAN+rVV10 relaxation of a slab in our DFT code, 5 runs (90 to 198 atoms): 39 to 1,209 s each on 16 vCPUs (AMD EPYC, Intel Xeon).", "r²SCAN+rVV10 single point of a slab in our DFT code, 2 runs (198 atoms): 507 to 901 s each on 60 vCPUs (Intel Xeon).", "r²SCAN+rVV10 single point of a slab in our DFT code, 3 runs (90 to 108 atoms): 77 to 161 s each on 16 vCPUs (AMD EPYC)."]}